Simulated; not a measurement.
{"series": "Adsorption of NO on bixbyite In₂O₃(111)", "what_changes": "how the surface is ended", "about": "These values are gathered from the members' own records, and the series may have further members that aren't given here. A pair of members is compared in the methods that have both. The methods disagree on it if two put it in opposite orders, each by more than any stated margin, and it's otherwise too close to tell if one is within that margin. Signs are counted likewise. A percentage is null where the mean size is within the margin. Agreement between methods doesn't show that they're right.", "quantities": [{"quantity": "adsorption energy, in eV", "methods_and_checks": ["Plane-wave PAW DFT, with one adsorbate in a periodic slab's cell. A learned potential proposed the poses, r²SCAN+rVV10 relaxed the best, and the other functionals took its lowest structure, which they relaxed again on metals and left as it was elsewhere, so another form may be lower in them. Each value is for the lowest structure found in which the adsorbate stays whole, counted from the clean slab and the free adsorbate, and is negative for binding. A member that reacted in every start, or in effect in its lowest structure, is missing. Reactions weren't searched for and no barrier was calculated, so a member with no remark on a lower product may be only metastable too. Members can also differ in their cell, as each one's coverage shows, and unlike surfaces in their slab's thickness and in how fully they're ended."], "members": [{"member": "bare bixbyite In₂O₃(111)", "note": "0.6 per nm²; N bonded to the surface's O at 1.29 Å; on a denser k-mesh than usual; this state may have a partly filled band, so its energy may depend more than usual on the coverage; its class is unchecked against measurements; its own record has a doubt", "r²SCAN+rVV10": -0.81, "rev-vdW-DF2": -1.05, "RPBE-D3": -0.68}, {"member": "fluorinated bixbyite In₂O₃(111), with 3.4 bridging F per nm²", "note": "0.6 per nm²; N bonded to the surface's O at 1.25 Å, with 3 In–O and 2 In–F bonds of the slab opened; on a denser k-mesh than usual; this state may have a partly filled band, so its energy may depend more than usual on the coverage; its class is unchecked against measurements; its own record has a doubt", "r²SCAN+rVV10": -0.39, "rev-vdW-DF2": -0.6, "RPBE-D3": -0.2}, {"member": "hydroxylated bixbyite In₂O₃(111), with 3.4 bridging OH per nm²", "note": "0.6 per nm²; N partly bonded to the surface's In at 2.61 Å; its class is unchecked against measurements", "r²SCAN+rVV10": -0.42, "rev-vdW-DF2": -0.37, "RPBE-D3": -0.27, "HSE06-D3": -0.27, "ωB97M-V": -0.23}], "agreement": {"margin": 0.05, "all methods": {"on_each_member's_sign": {"agree": 3, "disagree": 0}, "on_each_pair's_order": {"agree": 2, "disagree": 1}}, "rev-vdW-DF2 against r²SCAN+rVV10": {"on_each_member's_sign": {"agree": 3, "disagree": 0}, "on_each_pair's_order": {"agree": 2, "disagree": 0, "too_close_to_tell": 1}, "mean_difference": -0.133, "mean_absolute_difference_as_percent_of_the_mean_size": 30.9, "mean_absolute_difference_in_changes_between_members_as_percent_of_their_mean_size": 69.0}, "RPBE-D3 against r²SCAN+rVV10": {"on_each_member's_sign": {"agree": 3, "disagree": 0}, "on_each_pair's_order": {"agree": 2, "disagree": 0, "too_close_to_tell": 1}, "mean_difference": 0.157, "mean_absolute_difference_as_percent_of_the_mean_size": 29.0, "mean_absolute_difference_in_changes_between_members_as_percent_of_their_mean_size": 14.3}}}]}